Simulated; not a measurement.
{"formula": "CaSc3Pd4", "space_group": "P4/mmm", "property": "orbital make-up of the electronic states", "method": {"name": "r²SCAN, with Löwdin's projections of the states", "program": "our DFT code", "known_error": "In our tests on 61 crystals, our DFT code and VASP agreed within 0.05 eV on a centre and 1 point on a share nine times in ten, but another choice of orbitals often changes a share by 10 to 60% of itself, and typically moves a centre by 0.1 eV, or by 0.3 for an early metal's d and 0.7 for a metal's p."}, "notes": ["Our DFT code projects the states on free atoms' orbitals, made orthogonal by Löwdin's method, and our own script averages over energy, so counts and shares are approximate.", "A shell's centre is the mean energy of the middle 80% of its filled states, over all its element's atoms, and its marks are the means around their 10% and 90% points. Its count includes its share of the bonds, so a formally empty shell has one too.", "Energies are from the Fermi level, and states are counted down to −12 eV, or −17 for Sc 3d. A shell may have gaps between its marks, so its centre is a mean and needn't be a level. Weight in a distant band can pull a mark far out, and the centre too.", "Densities of states are of both spins, and are converged to about 5%, except beside narrow peaks and in dips. Those at the Fermi level are averaged over about 0.1 eV, so beside a steep edge they take in its tail.", "The rest of the states lies in shells that aren't named, such as most elements' outer s, or in no orbital, as between the atoms. Most metals' empty p shells aren't projected on, so their neighbours' counts and shares take in part of that weight.", "The empty d shell of Ca is projected on for the shares, and not for the counts.", "The d shells of Ca and Sc are wide enough to take in part of the neighbours' states, so their weight in the filled states and at the Fermi level can be too high."], "values": {"filled_shells": {"Sc 3d": {"electrons_per_atom": 1.7, "centre_eV": -2.47, "lower_mark_eV": -4.5, "upper_mark_eV": -0.3}, "Pd 4d": {"electrons_per_atom": 9.4, "centre_eV": -3.52, "lower_mark_eV": -4.4, "upper_mark_eV": -2.5}}, "states_at_the_fermi_level_per_eV_per_atom": 0.55, "mean_states_per_eV_per_atom_in_ranges_from_the_fermi_level": {"−1.5 to 0 eV": 0.45, "−0.3 to 0 eV": 0.52, "0 to 0.3 eV": 0.58, "0 to 1.5 eV": 0.89}, "shares_at_the_fermi_level_percent": {"Sc 3d": 45, "Pd 4d": 13, "Ca 3d": 11, "the rest": 31}, "states_at_the_fermi_level_per_eV_per_atom_of_its_element": {"Ca 3d": 0.46, "Sc 3d": 0.66, "Pd 4d": 0.14}}, "structure": {"cell": {"a": 3.325, "c": 13.632}, "sites": [["Ca", "1a", 0, 0, 0], ["Sc", "1b", 0, 0, 0.5], ["Sc", "2g", 0, 0, 0.2594], ["Pd", "2h", 0.5, 0.5, 0.1538], ["Pd", "2h", 0.5, 0.5, 0.3838]], "relaxed_in": "r²SCAN", "starting_structure": "a guess, made by putting other elements into another crystal's structure, and relaxing or resizing it with learned potentials"}, "ground_state": {"method": "r²SCAN", "program": "our DFT code", "energy_above_hull_meV_per_atom": 0, "magnetic_order": "none"}, "notes_on_the_results": {"notes": ["Within 1.5 eV of the Fermi level the density of states, per eV and atom and averaged over about 0.1 eV, is highest (1.31) at +1.15 eV. Within 1.5 eV of the Fermi level it is lowest (0.34) at the lower end of that range."]}, "run_times": {"this_property": ["Our DFT code, r²SCAN single point with density of states, 2 runs (8 atoms, 363 k-points, 2,000-point k-mesh for the density of states): 12 to 18 s each on 16 vCPUs (AMD EPYC).", "Of these, the runs added for the analysis of the shells (methods run: r²SCAN) used 4.8 vCPU-minutes.", "Of these, the runs added for the analysis of the Fermi level (methods run: r²SCAN) used 3.2 vCPU-minutes.", "A calculation may also rest on runs that weren't added for it."]}}